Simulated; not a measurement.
{"material": "Fm-3m RbI(100) on P2₁ HfZrO₄(001) [ferroelectric hafnia (100)]", "family": "junctions of semiconductors and insulators", "design": {"substrate": "HfZrO4 P2_1", "film": "RbI", "fit": 1}, "method": "One abrupt interface between two stoichiometric slabs in vacuum, at 0 K, with the film strained to the substrate. Indices are on the axes of each space group's standard setting. Each crystal was relaxed beforehand in r²SCAN+rVV10 in VASP. The learned potential PET-MAD ranked its faces and endings, and with D3 chose the arrangement, and but for magnetic metals and some other magnets set the film's thinning and inner displacements and each slab's far face, which DFT holds as they are. r²SCAN+rVV10 in our DFT code (PAW, 480 eV, dipole correction) relaxed up to 6 Å on each side of the interface, and the same atoms of each slab alone, for up to three pairs of endings. The values are those of the pair with the highest work of separation less the cost of its two cuts, which is the potential's less what the bare slabs gain in DFT. Band edges are those of the unstrained bulk crystals in HSE06, plus any spin–orbit shift from r²SCAN in VASP, lined up by the atoms' potentials in each slab's middle, and followed to the interface along any field there.", "check_against_measurements": {"summary": "The valence offsets were compared with published measurements on 103 pairs, whatever face was measured, and the conduction offsets on 40, many of them derived from measured gaps. They were 0.91 and 0.93 eV off (root mean square). Half of the valence offsets were within 0.38 eV, but 19 missed by over 1 eV, and the worst by 3.9 eV. Sorted afterwards, those with a face that is said to be made neutral by a partly filled plane, or with a warning of a field, did no better than predicting no change, and those with a gap of over 6 eV were about 1.2 eV off. The work and the dipole are unchecked. About a fifth of the library was added after this comparison: most of its magnets, ordered alloys and semimetals, every crystal of over 24 atoms, and those with Pr, Nd or a noble gas.", "properties": {"valence offset": {"bar": "missed, with a mean error in a change of 0.92 eV, against a bar of 0.35 and 1.76 for predicting no change", "least_change_taken_as_resolved": "0.95 eV"}, "conduction offset": {"bar": "missed, with a mean error in a change of 0.70 eV, against a bar of 0.35 and 1.42 for predicting no change", "least_change_taken_as_resolved": "0.95 eV"}}}, "known_limit": "Our DFT code often warns that a k-mesh, which is shifted off Γ, lacks the crystal's symmetry. For 107 bulk crystals with that warning, the HSE06 gaps were within 0.1 eV of VASP's. Its effect on the slabs is untested.", "warnings": ["Under this face, HfZrO₄'s ordered cell has planes with unlike shares of Hf and Zr, where a random alloy's are alike. So its bare levels and the values belong to this ordering and ending, and needn't be the alloy's.", "HfZrO₄ is a small ordered cell, which stands for a crystal whose mixed atoms are usually disordered. Its gap and band edges may differ from a random one's by a few tenths of an eV.", "Nothing tests how far the two crystals would react in time, or whether this interface could be grown. Other faces, endings or oxygen contents can give very different values."], "caution": "Some of these results are doubtful; see the notes after them.", "substrate": {"formula": "HfZrO4", "space_group": "P2_1", "lattice_lengths_A": [5.039, 5.06, 5.247], "face": "(001)", "cells_in_the_ending": 1, "outer_planes_before_relaxing": "O, O at 0.5 Å, Hf at 1.0 Å, Hf at 1.4 Å (the cut goes through a plane of O₂, and leaves it partly filled, with O)", "on_the_relaxed_bare_face": "each element's outermost atom lies at a depth of 0.0 Å for O, 0.9 Å for Hf and 3.5 Å for Zr", "hse06_gap_eV": 5.72, "r2scan_rvv10_gap_without_spin_orbit_coupling_eV": 4.6, "spin_orbit_coupling_included": true, "bare_ionisation_energy_eV": 8.75, "bare_electron_affinity_eV": 3.03}, "film": {"formula": "RbI", "space_group": "Fm-3m", "lattice_lengths_A": [7.315, 7.315, 7.315], "face": "(100)", "cells_in_the_ending": 1, "outer_planes_before_relaxing": "RbI, RbI at 3.7 Å", "on_the_relaxed_bare_face": "each element's outermost atom lies at a depth of 0.0 Å for I and 0.0 Å for Rb", "note": "The lattice lengths are the unstrained crystal's, and the bare levels the strained film's.", "hse06_gap_eV": 4.61, "r2scan_rvv10_gap_without_spin_orbit_coupling_eV": 4.42, "spin_orbit_coupling_included": true, "bare_ionisation_energy_eV": 5.83, "bare_electron_affinity_eV": 1.22}, "fit": "1 cell of RbI(100) on 1 of HfZrO₄(001), with [01-1] along [100], in 25.5 Å² and 58 atoms; the film is strained by −2.2% and −2.6% in the plane and +0.4% along its normal", "values": {"valence_offset_eV": 1.4, "conduction_offset_eV": 0.28, "work_of_separation_J_per_m2": 0.44, "shortest_distance_across_A": 2.99, "interface_dipole_eV": -1.53, "alignment": "staggered (type II), with the lower conduction edge in HfZrO₄ and the higher valence edge in RbI"}, "standard_errors": {}, "definitions": {"valence_offset_eV": "The film's valence edge less the substrate's.", "conduction_offset_eV": "The film's conduction edge less the substrate's.", "work_of_separation_J_per_m2": "The energy to part the interface into two relaxed slabs, with the film still strained.", "shortest_distance_across_A": "The shortest distance between an atom of the substrate and one of the film.", "interface_dipole_eV": "How far joining raises the film's levels against the substrate's, from where a common vacuum level puts them."}, "search": ["the learned potential PET-MAD, with D3's dispersion, relaxed 32 placings of 2 pairs of endings, and has a work of separation of 0.49 J/m² for this one", "HfZrO₄ ends, before relaxing and in one cell of its face, in O, O at 0.5 Å, Hf at 1.0 Å, Hf at 1.4 Å (the cut goes through a plane of O₂, and leaves it partly filled, with O)", "RbI ends, before relaxing and in one cell of its face, in RbI, RbI at 3.7 Å", "HfZrO₄'s indices are on its ordered cell's axes, and its (001) is the (100) face of its parent ferroelectric hafnia"], "other_endings": ["in the same DFT with HfZrO₄ ending in O, O at 0.5 Å, Zr at 1.1 Å, Zr at 1.4 Å (the cut goes through a plane of O₂, and leaves it partly filled, with O), which ranks 0.05 J/m² behind: valence offset +1.59 eV, conduction offset +0.47 eV, dipole −1.17 eV and work of separation 0.38 J/m², with a bare ionisation energy of 8.58 eV for HfZrO₄ and Rb–O nearest across (its joined cell's furthest atom, of O, moved 0.57 Å)"], "bonding": "shortest distance across 2.99 Å (Rb–O, the film's atom first); contacts within 1.17 times their covalent radii and 0.7 Å of both atoms' shortest: Rb–O 7.8 per nm² at 2.99–3.08 Å, I–Hf 3.9 per nm² at 3.24 Å, Rb–Hf 3.9 per nm² at 3.68 Å", "structure": {"cell_A": [[5.039, 0.0, 0.0], [0.0, 5.06, 0.0], [0.0, 0.0, 51.2]], "symbols": "O O Zr Zr O O O O Hf Hf O O O O Zr Zr O O O O Hf Hf O O O O Zr Zr O O O O Hf Hf O O O O Zr Zr O O O O Hf Hf O O Rb I Rb I Rb I Rb I Rb I", "substrate_atoms": 48, "positions_from_the_learned_potential_A": [[5.01, 1.25, 6.74], [2.55, 3.94, 6.91], [3.82, 2.53, 7.69], [1.22, 0.05, 7.85], [2.29, 1.61, 8.55], [4.96, 3.79, 8.82], [4.92, 1.27, 9.34], [2.31, 4.19, 9.67], [1.2, 2.53, 10.27], [3.86, 0.02, 10.59], [2.83, 1.75, 11.17], [0.19, 3.79, 11.58], [0.18, 1.27, 11.89], [2.89, 4.36, 12.38], [3.86, 2.51, 12.91], [1.18, 5.04, 13.24], [2.14, 1.83, 13.77], [4.84, 3.78, 14.31], [4.83, 1.25, 14.48], [2.17, 4.34, 15.01], [1.16, 2.52, 15.53], [3.87, 5.05, 15.87], [2.86, 1.8, 16.39], [0.2, 3.78, 16.91], [0.19, 1.25, 17.08], [2.9, 4.36, 17.63], [3.86, 2.51, 18.16], [1.18, 5.04, 18.49], [2.14, 1.83, 19.02], [4.84, 3.78, 19.56], [4.83, 1.25, 19.73], [2.17, 4.34, 20.25], [1.16, 2.52, 20.78], [3.87, 5.05, 21.11], [2.86, 1.8, 21.63], [0.19, 3.79, 22.11], [0.17, 1.25, 22.44], [2.86, 4.3, 22.87], [3.83, 2.53, 23.43], [1.2, 5.03, 23.75], [2.23, 1.69, 24.34], [5.04, 3.66, 24.65], [4.9, 1.12, 25.32], [2.4, 4.14, 25.56], [1.21, 2.56, 26.08], [3.8, 0.01, 26.57], [2.44, 1.42, 27.16], [0.0, 3.63, 27.28], [1.6, 2.91, 44.44], [4.12, 0.38, 44.46], [4.13, 0.38, 40.79], [1.6, 2.91, 40.78], [1.6, 2.9, 37.12], [4.12, 0.37, 37.12], [4.12, 0.37, 33.43], [1.6, 2.91, 33.47], [1.59, 2.93, 29.72], [4.13, 0.43, 29.84]], "relaxed_positions_A": [[5.01, 1.25, 6.74], [2.55, 3.94, 6.91], [3.82, 2.53, 7.69], [1.22, 0.05, 7.85], [2.29, 1.61, 8.55], [4.96, 3.79, 8.82], [4.92, 1.27, 9.34], [2.31, 4.19, 9.67], [1.2, 2.53, 10.27], [3.86, 0.02, 10.59], [2.83, 1.75, 11.17], [0.19, 3.79, 11.58], [0.18, 1.27, 11.89], [2.89, 4.36, 12.38], [3.86, 2.51, 12.91], [1.18, 5.04, 13.24], [2.14, 1.83, 13.77], [4.84, 3.78, 14.31], [4.83, 1.25, 14.48], [2.17, 4.34, 15.01], [1.16, 2.52, 15.53], [3.87, 5.05, 15.87], [2.86, 1.8, 16.39], [0.2, 3.78, 16.91], [0.19, 1.25, 17.08], [2.9, 4.36, 17.63], [3.86, 2.51, 18.16], [1.18, 5.04, 18.49], [2.14, 1.83, 19.02], [4.84, 3.78, 19.56], [4.83, 1.25, 19.73], [2.17, 4.34, 20.25], [1.16, 2.52, 20.78], [3.87, 5.05, 21.11], [2.86, 1.8, 21.63], [0.19, 3.79, 22.09], [0.17, 1.25, 22.44], [2.87, 4.31, 22.87], [3.84, 2.54, 23.44], [1.22, 5.04, 23.75], [2.23, 1.72, 24.33], [5.05, 3.67, 24.63], [4.89, 1.14, 25.33], [2.41, 4.17, 25.57], [1.21, 2.58, 26.08], [3.8, 0.04, 26.6], [2.43, 1.45, 27.15], [-0.0, 3.63, 27.27], [1.59, 2.91, 44.42], [4.11, 0.37, 44.44], [4.12, 0.38, 40.77], [1.59, 2.9, 40.76], [1.59, 2.9, 37.09], [4.11, 0.37, 37.09], [4.1, 0.37, 33.45], [1.58, 2.9, 33.42], [1.55, 2.9, 29.72], [4.09, 0.4, 29.81]], "largest_force_eV_per_A": 0.032}, "notes_on_the_results": {"warnings": ["HfZrO₄'s bare levels, and so the dipole, are those of its partly filled plane, and may be far from a real surface's. So may the line-up, where the crystals hardly bond."]}, "run_times": ["structure search with the learned potential PET-MAD and D3 (58 atoms): 143 s on 16 vCPUs (AMD EPYC).", "r²SCAN+rVV10 potentials and edges of a bulk crystal in our DFT code, 2 runs (2 to 12 atoms): 3 to 9 s each on 16 vCPUs (AMD EPYC).", "HSE06 band edges of a bulk crystal in our DFT code, 2 runs (2 to 12 atoms): 5 to 15 s each on 16 vCPUs (AMD EPYC, Intel Xeon).", "r²SCAN+rVV10 relaxation of a slab in our DFT code, 5 runs (10 to 58 atoms): 15 to 237 s each on 16 vCPUs (AMD EPYC, Intel Xeon).", "r²SCAN+rVV10 single point of a slab in our DFT code, 5 runs (10 to 58 atoms): 15 to 68 s each on 16 vCPUs (Intel Xeon)."]}